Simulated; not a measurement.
{"material": "amorphous Al₇₂Si₂₈ oxide", "family": "silicate, aluminate and oxynitride glasses", "design": {"Al": 72, "Mg": 0, "Sr": 0, "La": 0, "Y": 0, "Sc": 0, "Ta": 0, "Ti": 0, "nitrogen": 0}, "nominal_atomic_percent": {"Al": 27.27, "Si": 10.61, "O": 62.12}, "method": "One small cell of this glass, which a learned potential quenched from the melt. r²SCAN in the DFT code relaxed the atoms without spin, in a cell whose volume the potential had set, and HSE06 was run on the result. A gap lies between a cell's highest filled and lowest empty levels at Γ, so tail and defect states count. The formation energy is from the elements' crystals and O₂ and N₂ molecules, with no correction. The quench is many orders of magnitude faster than any real melt's, and the glass has no hydrogen or pores, so a deposited film may be denser or lighter. This composition may crystallise or unmix when it is really melted.", "check_against_measurements": "None of these values has been checked against measurements.", "atoms_in_the_cell": {"Al": 22, "O": 51, "Si": 9}, "shows_crystalline_order": false, "formation_energy_ev_per_atom": -3.053, "r2scan_gap_ev": 4.237, "hse06_gap_ev": 5.335, "relaxation": {"converged": true, "steps": 6, "energy_change_ev": -0.066, "largest_force_left_ev_per_angstrom": 0.025}, "structure_from_the_learned_potential": {"cubic_cell_side_angstrom": 10.05, "positions_angstrom": {"Al": [[8.343, 4.767, 4.23], [2.761, 5.629, 2.981], [7.964, 1.973, 3.093], [8.599, 9.52, 5.129], [1.819, 1.697, 3.186], [5.016, 6.641, 7.94], [6.76, 3.87, 6.311], [7.623, 8.795, 8.252], [7.819, 7.799, 2.665], [0.509, 6.902, 5.112], [0.625, 9.186, 7.523], [0.839, 8.498, 2.953], [9.842, 1.875, 5.687], [8.677, 4.971, 1.508], [6.863, 3.738, 9.15], [4.108, 4.602, 0.245], [2.716, 7.506, 0.438], [9.382, 4.327, 6.896], [1.687, 3.444, 8.107], [5.943, 8.794, 5.322], [5.372, 9.04, 0.901], [9.903, 7.931, 0.327]], "O": [[9.499, 5.55, 5.459], [5.752, 2.544, 6.733], [4.767, 8.382, 7.361], [3.949, 5.245, 4.201], [5.337, 5.356, 6.697], [5.065, 3.463, 9.024], [7.35, 9.123, 6.505], [5.471, 7.215, 4.911], [9.855, 8.378, 4.51], [6.5, 7.607, 1.301], [2.265, 9.486, 8.001], [6.601, 4.791, 4.743], [1.276, 7.1, 9.38], [4.55, 9.78, 4.844], [1.023, 7.464, 6.773], [0.889, 5.048, 7.715], [8.687, 1.093, 4.427], [1.952, 4.163, 2.52], [3.707, 1.463, 2.974], [3.228, 6.269, 8.059], [9.285, 8.503, 1.972], [8.547, 3.649, 2.846], [5.526, 1.002, 1.08], [9.834, 0.169, 6.416], [4.0, 8.65, 9.788], [7.271, 8.826, 4.008], [5.263, 5.949, 9.64], [9.386, 8.81, 8.773], [8.313, 6.091, 2.95], [2.055, 9.835, 3.477], [6.809, 9.616, 9.683], [7.433, 2.145, 9.393], [4.619, 3.544, 1.559], [6.231, 2.208, 3.29], [7.756, 4.416, 7.759], [8.087, 1.005, 1.632], [1.598, 6.844, 3.69], [3.115, 2.883, 7.372], [6.875, 7.216, 8.567], [10.05, 4.295, 0.687], [1.476, 8.336, 1.298], [3.297, 6.056, 1.275], [8.443, 3.357, 5.604], [4.337, 8.962, 2.313], [2.354, 3.784, 9.84], [1.12, 2.216, 4.634], [8.631, 6.618, 0.33], [7.18, 4.809, 0.482], [4.491, 0.841, 8.334], [1.258, 1.974, 1.55], [0.25, 2.793, 7.263]], "Si": [[6.911, 6.482, 0.042], [3.845, 9.405, 8.243], [7.107, 1.015, 0.392], [1.334, 3.547, 1.15], [5.219, 5.68, 5.057], [3.735, 9.86, 3.481], [5.046, 2.187, 2.244], [1.658, 6.462, 7.944], [4.57, 2.4, 7.809]]}}, "structure_relaxed_by_dft": {"cubic_cell_side_angstrom": 10.05, "positions_angstrom": {"Al": [[8.343, 4.748, 4.229], [2.765, 5.62, 2.987], [7.979, 1.965, 3.081], [8.606, 9.534, 5.127], [1.822, 1.708, 3.192], [5.003, 6.635, 7.935], [6.764, 3.84, 6.296], [7.629, 8.8, 8.245], [7.82, 7.797, 2.676], [0.504, 6.905, 5.108], [0.631, 9.184, 7.521], [0.83, 8.498, 2.959], [9.869, 1.868, 5.677], [8.675, 4.963, 1.518], [6.856, 3.746, 9.159], [4.096, 4.593, 0.248], [2.72, 7.526, 0.46], [9.381, 4.316, 6.896], [1.686, 3.443, 8.115], [5.954, 8.799, 5.288], [5.359, 9.065, 0.915], [9.902, 7.942, 0.341]], "O": [[9.503, 5.543, 5.46], [5.739, 2.528, 6.715], [4.754, 8.375, 7.359], [3.952, 5.252, 4.21], [5.335, 5.376, 6.682], [5.056, 3.465, 9.016], [7.354, 9.129, 6.496], [5.537, 7.208, 4.855], [9.846, 8.375, 4.508], [6.495, 7.621, 1.298], [2.263, 9.503, 8.007], [6.595, 4.76, 4.738], [1.277, 7.1, 9.402], [4.543, 9.77, 4.841], [1.022, 7.459, 6.783], [0.879, 5.049, 7.734], [8.714, 1.1, 4.421], [1.927, 4.173, 2.526], [3.71, 1.456, 2.98], [3.218, 6.263, 8.054], [9.286, 8.502, 1.979], [8.568, 3.64, 2.849], [5.535, 0.974, 1.092], [9.845, 0.165, 6.41], [4.0, 8.665, 9.789], [7.281, 8.872, 3.988], [5.26, 5.947, 9.628], [9.393, 8.821, 8.772], [8.312, 6.088, 2.961], [2.045, 9.841, 3.496], [6.832, 9.629, 9.673], [7.416, 2.155, 9.403], [4.613, 3.525, 1.559], [6.245, 2.194, 3.281], [7.736, 4.402, 7.752], [8.109, 1.012, 1.617], [1.595, 6.85, 3.682], [3.1, 2.866, 7.363], [6.889, 7.214, 8.564], [10.035, 4.277, 0.676], [1.473, 8.363, 1.302], [3.289, 6.06, 1.273], [8.452, 3.354, 5.606], [4.309, 8.942, 2.318], [2.344, 3.775, 9.851], [1.133, 2.244, 4.632], [8.632, 6.625, 0.34], [7.161, 4.826, 0.496], [4.5, 0.838, 8.315], [1.249, 1.971, 1.559], [0.246, 2.788, 7.275]], "Si": [[6.916, 6.492, 0.043], [3.847, 9.408, 8.241], [7.113, 1.014, 0.394], [1.32, 3.541, 1.165], [5.238, 5.686, 5.05], [3.715, 9.857, 3.488], [5.045, 2.171, 2.256], [1.651, 6.46, 7.964], [4.562, 2.405, 7.8]]}}, "run_times": ["a learned potential's quench at 7 K/ps in LAMMPS, 4 melts to a run, 4 runs (399 to 401 atoms): 3,565 to 3,645 s each on 4 vCPUs (AMD EPYC).", "a learned potential's quench of 6 small cells in LAMMPS (79 atoms): 213 s on 4 vCPUs (AMD EPYC).", "r²SCAN relaxation, 6 runs (79 to 82 atoms): 22 to 39 s each on 16 vCPUs (AMD EPYC, Intel Xeon).", "r²SCAN single point, 6 runs (79 to 82 atoms): 5 to 6 s each on 16 vCPUs (AMD EPYC, Intel Xeon).", "HSE06 single point, 6 runs (79 to 82 atoms): 10 to 30 s each on 16 vCPUs (AMD EPYC, Intel Xeon)."]}